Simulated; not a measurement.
{"material": "amorphous Ge₂₄As₁₉Si₁₃Se₃₄.₃Te₉.₇", "family": "chalcogenide glasses", "design": {"Ge": 24, "As": 19, "Sb": 0, "Si": 13, "Ga": 0, "chalcogens": {"Se": 78, "Te": 22}}, "nominal_atomic_percent": {"Ge": 24, "As": 19, "Si": 13, "Se": 34.32, "Te": 9.68}, "method": "One small cell of this glass, which a learned potential quenched from the melt. r²SCAN-D3 in the DFT code relaxed the atoms without spin, in a cell whose volume the potential had set, and HSE06 was run on the result. A gap lies between a cell's highest filled and lowest empty levels at Γ. The gap without tail states leaves about four orbitals per hundred atoms out of each band. The formation energy is from the elements' crystals, with no correction. The quench is many orders of magnitude faster than any real melt's, and the glass has no hydrogen or pores, so a deposited film may be denser or lighter. This composition may crystallise or unmix when it is really melted. In tests r²SCAN-D3 lowered the potential's resting cells by 20 to 75 meV/atom, so the potential's structures are approximate.", "check_against_measurements": "None of these values has been checked against measurements.", "atoms_in_the_cell": {"As": 16, "Ge": 20, "Se": 29, "Si": 11, "Te": 8}, "shows_crystalline_order": false, "formation_energy_ev_per_atom": -0.123, "r2scan_gap_ev": 0.576, "r2scan_gap_without_tail_states_ev": 1.489, "hse06_gap_ev": 0.945, "hse06_gap_without_tail_states_ev": 1.895, "relaxation": {"converged": true, "steps": 10, "energy_change_ev": -1.804, "largest_force_left_ev_per_angstrom": 0.05}, "structure_from_the_learned_potential": {"cubic_cell_side_angstrom": 13.446, "positions_angstrom": {"As": [[5.041, 11.043, 4.007], [12.944, 6.492, 11.274], [3.86, 0.607, 9.079], [7.499, 13.112, 10.069], [6.126, 1.542, 9.431], [8.657, 7.028, 2.707], [7.175, 12.112, 7.789], [6.402, 2.449, 7.165], [7.149, 0.421, 6.025], [5.231, 7.078, 12.135], [4.76, 11.868, 8.278], [7.745, 3.017, 12.687], [1.68, 6.119, 10.112], [10.653, 0.794, 11.892], [9.317, 2.191, 2.14], [10.779, 4.727, 4.676]], "Ge": [[8.087, 0.051, 2.764], [2.129, 8.46, 8.87], [0.901, 3.659, 4.879], [12.379, 1.256, 3.435], [10.562, 5.339, 2.201], [6.354, 1.153, 0.162], [1.122, 4.081, 8.801], [13.036, 5.91, 4.918], [12.968, 11.31, 1.893], [12.185, 2.642, 11.178], [3.808, 11.892, 6.021], [5.483, 11.243, 0.26], [11.471, 4.807, 10.042], [0.536, 1.684, 1.464], [10.354, 2.34, 4.331], [9.545, 1.035, 6.304], [11.989, 9.183, 2.892], [9.132, 5.878, 9.477], [6.147, 3.481, 10.909], [4.013, 1.88, 6.987]], "Se": [[4.614, 8.243, 8.674], [6.128, 10.348, 11.441], [7.842, 12.692, 0.382], [2.396, 8.364, 4.696], [12.818, 11.911, 9.683], [0.316, 12.347, 13.214], [6.907, 4.75, 0.763], [6.999, 4.472, 4.615], [5.169, 7.326, 2.573], [12.496, 4.745, 7.863], [10.825, 12.448, 6.533], [9.092, 7.416, 11.411], [9.503, 10.135, 8.986], [12.354, 8.215, 9.703], [5.863, 1.66, 2.526], [9.844, 2.298, 8.363], [1.623, 11.289, 6.842], [2.326, 6.025, 0.363], [3.548, 0.624, 5.079], [12.467, 9.496, 5.213], [0.752, 2.046, 9.99], [6.707, 5.288, 9.532], [1.433, 11.861, 3.274], [10.721, 10.411, 12.545], [11.239, 12.634, 2.936], [3.901, 3.46, 11.778], [13.381, 1.565, 5.606], [2.923, 9.591, 1.063], [2.366, 9.547, 11.114]], "Si": [[8.76, 5.953, 4.866], [10.728, 12.071, 8.776], [3.883, 9.139, 3.147], [3.332, 5.662, 11.777], [9.695, 0.495, 9.739], [4.503, 8.895, 10.84], [1.114, 10.27, 4.883], [7.386, 3.449, 2.585], [11.967, 12.211, 11.8], [3.976, 7.579, 0.642], [10.495, 9.038, 10.719]], "Te": [[2.836, 4.233, 6.745], [6.567, 9.753, 5.558], [12.828, 3.626, 0.073], [2.296, 3.182, 2.758], [12.89, 6.794, 2.255], [8.802, 7.24, 7.025], [4.227, 0.009, 12.734], [9.408, 9.468, 3.015]]}}, "structure_relaxed_by_dft": {"cubic_cell_side_angstrom": 13.446, "positions_angstrom": {"As": [[5.02, 11.079, 3.837], [12.851, 6.527, 11.47], [3.96, 0.439, 9.137], [7.601, 13.038, 9.975], [6.181, 1.467, 9.499], [8.599, 7.099, 3.089], [7.286, 12.124, 7.688], [6.534, 2.501, 7.275], [7.296, 0.522, 6.051], [5.079, 7.079, 12.004], [4.906, 11.775, 8.172], [7.605, 2.994, 12.915], [1.509, 6.172, 10.178], [10.639, 0.79, 11.881], [9.252, 2.08, 2.17], [10.801, 4.665, 4.353]], "Ge": [[8.017, 13.368, 2.807], [2.128, 8.516, 8.496], [0.79, 3.773, 5.104], [12.706, 1.312, 3.399], [10.481, 5.645, 1.983], [6.213, 1.048, 0.258], [0.983, 4.093, 8.997], [12.826, 6.006, 5.156], [12.992, 11.246, 1.868], [12.243, 2.592, 11.34], [3.906, 11.978, 5.916], [5.521, 11.119, 0.171], [11.497, 4.783, 10.213], [1.063, 1.769, 1.584], [10.6, 2.282, 4.183], [9.72, 1.111, 6.259], [11.706, 9.167, 2.817], [9.243, 5.898, 9.613], [6.172, 3.485, 10.992], [4.13, 1.81, 7.075]], "Se": [[4.589, 8.156, 8.507], [5.967, 10.453, 11.207], [7.771, 12.697, 0.311], [2.314, 8.33, 4.495], [12.883, 11.898, 9.716], [0.345, 12.261, 13.204], [6.764, 4.667, 0.967], [6.953, 4.334, 4.721], [5.159, 7.514, 2.431], [12.423, 4.873, 7.994], [10.918, 12.471, 6.414], [8.958, 7.576, 11.337], [9.597, 10.227, 8.917], [12.328, 8.224, 9.81], [5.795, 1.495, 2.643], [10.003, 2.323, 8.341], [1.779, 11.181, 6.79], [2.375, 5.806, 0.422], [3.491, 0.747, 5.098], [12.403, 9.677, 5.112], [0.605, 1.926, 9.868], [6.95, 5.133, 9.472], [1.501, 11.841, 3.2], [10.634, 10.475, 12.58], [11.392, 12.794, 2.791], [3.803, 3.525, 11.136], [13.413, 1.623, 5.767], [2.786, 9.552, 0.866], [2.262, 9.601, 10.748]], "Si": [[8.835, 5.736, 5.021], [10.859, 12.145, 8.667], [3.748, 9.23, 2.971], [3.209, 5.661, 11.773], [9.772, 0.5, 9.681], [4.417, 8.906, 10.652], [1.096, 10.258, 4.821], [7.325, 3.264, 2.717], [11.991, 12.215, 11.819], [3.872, 7.537, 0.533], [10.485, 9.149, 10.722]], "Te": [[2.754, 4.153, 7.05], [6.542, 9.536, 5.273], [12.985, 3.603, 0.146], [2.373, 3.57, 3.088], [12.937, 6.801, 2.414], [9.049, 7.054, 7.182], [4.058, 13.394, 12.944], [8.94, 9.605, 3.685]]}}, "run_times": ["a learned potential's quench at 0.5 K/ps in LAMMPS, 4 melts to a run, 4 runs (399 to 401 atoms): 6,719 to 6,916 s each on 4 vCPUs (AMD EPYC).", "a learned potential's quench of 6 small cells in LAMMPS (83 atoms): 254 s on 4 vCPUs (AMD EPYC).", "r²SCAN-D3 relaxation, 6 runs (78 to 84 atoms): 83 to 316 s each on 16 vCPUs (AMD EPYC, Intel Xeon).", "r²SCAN-D3 single point, 6 runs (78 to 84 atoms): 10 to 17 s each on 16 vCPUs (AMD EPYC, Intel Xeon).", "HSE06 single point, 6 runs (78 to 84 atoms): 31 to 65 s each on 16 vCPUs (AMD EPYC, Intel Xeon)."]}